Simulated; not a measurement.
{"film": "amorphous In–Sn–Zn oxide (In:Sn:Zn = 4:1:1)", "defect": "an oxygen vacancy", "series": "Oxygen vacancies in amorphous In–Sn–Zn oxide (In:Sn:Zn = 4:1:1), from site to site", "method": "Plane-wave PAW DFT in our DFT code, at the one k-point (¼, ¼, ¼) and at the film's own fixed lattice. r²SCAN found the structures, with the middle of a smooth cutoff at 330 eV in the searches and then at 540 eV. HSE06, DD-PBE0 and HISS are single points at those structures, at 510 eV. DD-PBE0 has 1/ε∞ = 0.248 of exact exchange, by the film's calculated ε∞, and HISS is a double range-separated hybrid. An even number of electrons was relaxed without spin, and then tested for a lower magnetic state in r²SCAN, but in the hybrids only at saddles with a narrow gap. \"HSE06, relaxed\" is no single point, but has each structure converged again in HSE06. At each charge DFT relaxed starting structures about the site, and for a full shell that stayed there a learned potential proposed more. The lowest form at the site was taken, which needn't be the lowest in the cell. Where hops were searched, it then settled, step by step, into any lower minimum that it reaches with its electrons kept, either over less than 0.2 eV or, if that minimum is no hop away, by a way no higher than its lowest hop. Values are for the settled form unless they say otherwise. A vacancy lies at that O site of the perfect film which is left over when all O are matched to those by the least movement, so it can move while trapped electrons stay on some of the same metals. An ionised one often settles at another site, and its main level then includes that move. Annealing, which wasn't done, would let an ionised one find lower sites and the glass close up further about it, and so raise its levels. Where no other start held two electrons, some moved metals or an O by 1 to 3 Å to make room for them, and how fast such a form arises is unknown. A hop moves an O or H by over 1.5 Å to another site, or changes what an H is bonded to. It keeps any trapped electrons at every minimum and saddle on its way, and in r²SCAN has a barrier back of at least 0.15 eV. Its barrier is r²SCAN's highest saddle over the start, with no zero-point energy or correction for images. Where it has several, those within 0.1 eV of that one were tested too, and some lower ones, as where its prefactor is large. Its rate adds the waiting time over any of them that lengthens the wait by a quarter or more in some method. An untested one may still be the slowest. A rate is along that one way, and counts no time in any minimum but the start. A hop's end may fall further. A single hop may be undone, so these aren't the activation energies of diffusion. Climbing-image nudged elastic bands (NEBs) ran towards the likeliest neighbouring minima. A saddle was sought at each hump, and any that converged was relaxed down both sides, until saddles, or NEBs with no hump, joined the two ends, or a few rounds had run. The lowest hops found are given, with each sort of end in turn. Rates are from harmonic transition-state theory with quantum modes and no thermal expansion, times Skodje and Truhlar's tunnelling factor for a parabolic barrier. A prefactor is one saddle's rate divided by exp(−barrier/kT), so it includes the zero-point energy, which the barrier leaves out. Every method's rate has r²SCAN's prefactor, in which any other mode within 15 cm⁻¹ of zero counts as 15. The modes are the whole cell's, at the lower cutoff. Structures and charges are r²SCAN's. A metal counts as bonded to O and to H within 2.65 and 2.45 Å for In, 2.6 and 2.35 Å for Sn and 2.5 and 2.25 Å for Zn. A bond to O is broken or made if it passes that by 0.15 Å on both sides. Coordinates are in Å from the O, the vacant site, the H or the middle of two H.", "film's_making": "The film is modelled by 6 cubic and periodic cells of 150 atoms, with no surface and no hydrogen of their own. They're fully oxidised (In at +3, Sn at +4, Zn at +2), so no cation dopes them, and they have no carriers. A learned potential cooled each from a melt, at 30 K/ps from 1,900 to 700 K, at no pressure. Its cations began mixed at random, and cells so small can't show whether they would separate. r²SCAN relaxed the cells to zero pressure, though a cube keeps a shear stress, mostly of 1 to 2 GPa, and aged them: it put a vacancy (neutral, and +2) or a proton at each O, or a hydride beside each metal atom, relaxed, undid that and relaxed again, and kept forms that were over 0.04 eV lower with no O–O or metal–metal bond. A wider search can still find lower ones. A sputtered or ALD film isn't made so, and its structure may differ.", "known_errors": "A random sample of defects was repeated, across some tens of amorphous oxides of In or Sn with various other cations. At the same structures, 55 r²SCAN barriers differed in VASP by 0.04 eV (root mean square; 5% of their mean). Against the RPA at the same structures, 227 barriers differed by 14% of their mean in r²SCAN, 8% in HSE06, 7% in DD-PBE0 and 18% in HISS (root mean squares). On average r²SCAN's were 7% lower, and HISS's 7% higher. The following tests are of the same methods in amorphous In–Ga–Zn oxides, and not in this film. At 34 sites r²SCAN's search was repeated with twice the effort and another seed. Of their 50 lowest barriers, 37 stayed within 0.05 eV. The rest moved by a median of 24%, and three several-fold, mostly as the defect began in another form. At the full cutoff and with opposite finite differences, 12 hops' r²SCAN prefactors moved by 0.08 of a decade (root mean square; 20%), but the harmonic approximation itself wasn't tested. Converged again in cells eight times as large, in r²SCAN at the lower cutoff, 61 barriers moved by 0.10 eV (root mean square; 12% of their mean), and most where the defect rearranges the film widely. Nine more had saddles whose filled level lay over r²SCAN's conduction edge or within 0.3 eV of it, and at least four of those ionised. Even with their electrons kept at the defect, the nine fell by 25% on average (17% in HSE06 at those structures), and two by over 75%. ", "lab_check": "Nothing that this method gives for defects in this film has been checked against measurements. Against six measured amorphous oxides with Sn or Mg, HSE06's gaps were on average 31% too narrow, and HISS's and DD-PBE0's 12 and 15% off (root mean squares). What follows is of the same method in oxides of In, Ga and Zn alone. We found no measured barrier or rate that is known to be this defect's, so these values are unchecked. Models of films' anneals and transistors' drift that were built on like calculations have missed their tests against measurements.", "cell": {"atoms": "In40 Sn10 Zn10 O90", "side_Å": 12.47, "film's_density_g/cm³": 6.72}, "site": "cell 6, site 130 (Sn2Zn2), an O that was chosen at random, apart from its cell's others", "charges": [{"charge": "+2", "start": {"vacant_O_site_in_the_perfect_film": {"its_metals_(and_how_many_O_each_has)": "Sn at 2.01 Å (6 O), Zn at 2.10 Å (5 O), Sn at 2.14 Å (6 O), Zn at 2.27 Å (5 O)", "Bader_charge_e": -1.3, "electron's_potential_energy_over_the_mean_at_O_eV": -0.01}}, "search": "12 relaxations at neighbouring places, 18 NEBs and 20 saddles", "hops": [{"hop": "the vacancy moves", "saddles_on_the_way": 1, "film's_change": {"furthest_move": "O by 1.99 Å", "move_over_0.5_Å": "5 O", "bonds_broken": "2 In–O, 1 Sn–O and 1 Zn–O", "bonds_made": "1 In–O, 1 Sn–O and 1 Zn–O"}, "saddle": {"its_unstable_mode_moves_most": "O", "moving_O's_metals": "Zn at 1.94 Å (6 O), Sn at 1.98 Å (5 O), Zn at 2.18 Å (5 O)", "atoms_within_3.5_Å_of_the_moving_O_xyz": "O 0.00 0.00 0.00; Zn -0.73 0.73 -1.65; Sn 1.30 0.01 1.49; Zn -1.02 -1.92 -0.19; O 0.06 -1.74 1.86; O -1.53 -1.31 -2.00; O -2.47 -1.18 0.87; O 0.93 0.07 -2.87; In -2.69 1.03 0.90; O 2.99 -0.36 -0.62; O 2.36 1.76 1.02; O -0.05 2.65 -1.71; Sn 2.12 -1.36 -2.07; O -2.81 1.19 -1.14; O 0.74 0.73 3.32", "imaginary_wavenumber_cm⁻¹": 121}, "end": {"metals_about_the_emptied_site": "In2SnZn"}, "end_over_the_start_eV": {"r²SCAN": -0.06, "HSE06": -0.12, "DD-PBE0": -0.12, "HISS": -0.14, "HSE06, relaxed": -0.12}, "barrier_eV": {"r²SCAN": 0.55, "HSE06": 0.48, "DD-PBE0": 0.48, "HISS": 0.44, "HSE06, relaxed": 0.47}, "barrier's_range_across_methods": {"eV": 0.1, "percent_of_their_mean": 21}, "zero-point_change_eV": 0.0, "rates": {"100 °C": {"prefactor_THz": 1.9, "log10_of_the_rate_per_second": {"r²SCAN": 4.9, "HSE06": 5.8, "DD-PBE0": 5.8, "HISS": 6.3, "HSE06, relaxed": 5.9}, "range_in_decades": 1.4}, "250 °C": {"prefactor_THz": 2.0, "log10_of_the_rate_per_second": {"r²SCAN": 7.0, "HSE06": 7.7, "DD-PBE0": 7.7, "HISS": 8.0, "HSE06, relaxed": 7.7}, "range_in_decades": 1.0}, "400 °C": {"prefactor_THz": 2.1, "log10_of_the_rate_per_second": {"r²SCAN": 8.2, "HSE06": 8.7, "DD-PBE0": 8.7, "HISS": 9.0, "HSE06, relaxed": 8.8}, "range_in_decades": 0.8}}}, {"hop": "the vacancy moves", "saddles_on_the_way": 1, "film's_change": {"furthest_move": "O by 1.62 Å", "move_over_0.5_Å": "3 O", "bonds_broken": "1 In–O, 1 Sn–O and 1 Zn–O", "bonds_made": "2 In–O and 1 Sn–O"}, "saddle": {"its_unstable_mode_moves_most": "O", "moving_O's_metals": "Zn at 2.00 Å (4 O), Sn at 2.17 Å (6 O), In at 2.34 Å (5 O)", "atoms_within_3.5_Å_of_the_moving_O_xyz": "O 0.00 0.00 0.00; Zn -1.75 -0.46 -0.84; Sn 0.78 1.89 0.70; In 0.18 -1.86 1.41; Sn 1.32 0.32 -2.40; O 2.34 0.72 1.43; O 0.85 -2.73 -0.30; O 2.04 1.68 -1.15; O -0.85 2.77 -0.08; O -2.93 0.59 0.35; O -2.00 -1.75 1.94; Zn 3.31 -0.40 0.18; O -2.06 -2.46 -1.03; O 0.27 -1.26 -3.21; O 2.86 -1.02 -1.73", "imaginary_wavenumber_cm⁻¹": 90}, "end": {"metals_about_the_emptied_site": "InSn2Zn"}, "end_over_the_start_eV": {"r²SCAN": 0.34, "HSE06": 0.37, "DD-PBE0": 0.37, "HISS": 0.41, "HSE06, relaxed": 0.37}, "barrier_eV": {"r²SCAN": 0.58, "HSE06": 0.67, "DD-PBE0": 0.67, "HISS": 0.77, "HSE06, relaxed": 0.66}, "barrier's_range_across_methods": {"eV": 0.2, "percent_of_their_mean": 29}, "zero-point_change_eV": -0.04, "rates": {"100 °C": {"prefactor_THz": 57.0, "log10_of_the_rate_per_second": {"r²SCAN": 6.0, "HSE06": 4.8, "DD-PBE0": 4.8, "HISS": 3.3, "HSE06, relaxed": 4.8}, "range_in_decades": 2.7}, "250 °C": {"prefactor_THz": 53.0, "log10_of_the_rate_per_second": {"r²SCAN": 8.2, "HSE06": 7.3, "DD-PBE0": 7.3, "HISS": 6.3, "HSE06, relaxed": 7.3}, "range_in_decades": 1.9}, "400 °C": {"prefactor_THz": 51.0, "log10_of_the_rate_per_second": {"r²SCAN": 9.4, "HSE06": 8.7, "DD-PBE0": 8.7, "HISS": 7.9, "HSE06, relaxed": 8.7}, "range_in_decades": 1.5}}}, {"hop": "the vacancy moves", "saddles_on_the_way": 2, "film's_change": {"furthest_move": "O by 2.30 Å", "move_over_0.5_Å": "3 O", "bonds_broken": "1 In–O, 1 Sn–O and 1 Zn–O", "bonds_made": "1 Sn–O and 1 Zn–O"}, "saddle": {"its_unstable_mode_moves_most": "O", "moving_O's_metals": "Sn at 1.94 Å (5 O), Sn at 2.03 Å (6 O)", "atoms_within_3.5_Å_of_the_moving_O_xyz": "O 0.00 0.00 0.00; Sn 1.76 0.71 -0.42; Sn -1.14 -1.14 1.25; O -2.69 -0.07 0.38; O 0.91 1.89 -1.85; O -1.42 -2.40 -0.45; O 0.62 -2.12 1.84; O 2.82 -0.31 1.05; Zn -2.68 -0.39 -1.55; Zn -0.57 1.02 -2.92; Sn -0.37 -2.53 -2.10; O -1.31 -0.92 -2.93; O -2.30 1.62 -1.87; O 2.46 2.22 0.85; O -1.47 -0.25 3.12", "imaginary_wavenumber_cm⁻¹": 78}, "end": {"metals_about_the_emptied_site": "InSn2"}, "end_over_the_start_eV": {"r²SCAN": 0.27, "HSE06": 0.32, "DD-PBE0": 0.32, "HISS": 0.36}, "barrier_eV": {"r²SCAN": 0.61, "HSE06": 0.59, "DD-PBE0": 0.59, "HISS": 0.55, "HSE06, relaxed": 0.58}, "barrier's_range_across_methods": {"eV": 0.06, "percent_of_their_mean": 11}, "zero-point_change_eV": 0.02, "rates": {"100 °C": {"prefactor_THz": 0.68, "log10_of_the_rate_per_second": {"r²SCAN": 3.6, "HSE06": 3.9, "DD-PBE0": 3.9, "HISS": 4.4, "HSE06, relaxed": 4.0}, "range_in_decades": 0.9}, "250 °C": {"prefactor_THz": 0.76, "log10_of_the_rate_per_second": {"r²SCAN": 6.0, "HSE06": 6.2, "DD-PBE0": 6.2, "HISS": 6.6, "HSE06, relaxed": 6.3}, "range_in_decades": 0.6}, "400 °C": {"prefactor_THz": 0.8, "log10_of_the_rate_per_second": {"r²SCAN": 7.3, "HSE06": 7.5, "DD-PBE0": 7.5, "HISS": 7.8, "HSE06, relaxed": 7.5}, "range_in_decades": 0.5}}, "notes": ["At the end, relaxing in HSE06 led to another structure, with a move of 1.0 Å, so that has no value."]}]}, {"charge": "0", "start": {"vacant_O_site_in_the_perfect_film": {"its_metals_(and_how_many_O_each_has)": "Sn at 2.01 Å (6 O), Zn at 2.10 Å (5 O), Sn at 2.14 Å (6 O), Zn at 2.27 Å (5 O)", "Bader_charge_e": -1.3, "electron's_potential_energy_over_the_mean_at_O_eV": -0.01}, "trapped_electrons": {"of_the_highest_filled_level": "Sn with 5 O has 26% (and gains 0.92 e)"}}, "search": "13 relaxations at neighbouring places, 11 NEBs and 15 saddles", "ionising": "It can give electrons to the conduction band. In r²SCAN the lowest such way found has its top 0.10 eV over the start. That is only an upper bound, and has no rate, since the band lies well over its true edge at this k-point.", "hops": "None with a converged saddle and its electrons trapped all the way was found within about 3.5 eV, which doesn't show that there is none.", "notes": ["The search went on past any minimum in which its electrons stayed on the same two metals, or in the same lone pair of a Sn, Sb or Ge, and counted that as its own site."]}], "note_on_the_runs": "A run of rough relaxations has up to four, with the time of all and the steps of the longest.", "run_times": ["rough r²SCAN relaxations of a search, in our DFT code, 7 runs (149 atoms): 53 to 511 s each on 4 vCPUs (AMD EPYC, AMD EPYC 9755, Intel Xeon).", "rough r²SCAN bands, with their saddles and descents, in our DFT code, 29 runs (149 atoms): 208 to 3,625 s each on 4 vCPUs (AMD EPYC, AMD EPYC 9755, Intel Xeon).", "r²SCAN saddle search and single point, in our DFT code, 4 runs (149 atoms): 154 to 442 s each on 8 vCPUs (AMD EPYC, AMD EPYC 9755).", "single points in HSE06, DD-PBE0, HISS, with the search for lower states, in our DFT code, 6 runs (149 atoms): 35 to 74 s each on one H100.", "HSE06 saddle search and single point, in our DFT code, 3 runs (149 atoms): 26 to 31 s each on one H100.", "r²SCAN relaxation and single point, in our DFT code, 3 runs (149 atoms): 135 to 265 s each on 8 vCPUs (AMD EPYC, AMD EPYC 9755).", "HSE06 relaxation and single point, in our DFT code, 3 runs (149 atoms): 20 to 23 s each on one H100.", "the whole cell's rough r²SCAN force constants, by finite differences, in our DFT code, 4 runs (149 atoms): 2,357 to 4,172 s each on 16 vCPUs (AMD EPYC).", "the whole cell's rough r²SCAN force constants, by finite differences, in our DFT code (149 atoms): 161 s on one H100.", "single points in r²SCAN, HSE06, DD-PBE0, HISS, with the search for lower states, in our DFT code, 2 runs (149 atoms): 38 s each on one H100."]}